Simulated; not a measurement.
{"formula": "YCu4In8", "space_group": "I4/mmm", "property": "Bader charges", "method": {"name": "r²SCAN, with Bader's analysis of the density", "program": "our DFT code", "known_error": "In our tests on over 100 crystals, our DFT code's and VASP's mean charges of an element differed by 0.01 e in the median, and by about 0.3 e at most, in perchlorates, where our DFT code's match a calculation with all the electrons."}, "notes": ["A Bader charge is not an oxidation state: in a salt it's usually smaller, and in an alloy it also counts how the atoms share the space.", "Our own script averages the atoms' charges, and gives any maximum of the density on a bond between two like atoms of a non-metal or metalloid to those atoms.", "Electrons between the atoms, as in an electride, count as an atom's unless the density has a maximum there."], "structure": {"cell": {"a": 9.55, "c": 5.66}, "sites": [["Y", "2a", 0, 0, 0], ["Cu", "8f", 0.25, 0.25, 0.25], ["In", "8i", 0.3365, 0, 0], ["In", "8j", 0.2819, 0.5, 0]], "relaxed_in": "r²SCAN", "starting_structure": "a guess, made by putting other elements into another crystal's structure, and relaxing or resizing it with learned potentials"}, "values": {"mean_charges_e": {"Y": 1.55, "Cu": -0.24, "In": -0.08}, "mean_basin_volumes_Å3": {"Y": 18.2, "Cu": 15.6, "In": 22.2}}, "ground_state": {"method": "r²SCAN", "program": "our DFT code", "energy_above_hull_meV_per_atom": 121, "magnetic_order": "none"}, "run_times": {"this_property": ["Our DFT code, r²SCAN single point with Bader charges (13 atoms, 360 k-points): 66 s on 4 vCPUs (Intel Xeon)."]}}